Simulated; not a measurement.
{"subject": "Diffusion of H as an interstitial along the Σ3 (111)[1-10] symmetric tilt boundary of RhAl (CsCl type)", "series": ["Interstitials diffusing along the Σ3 (111)[1-10] symmetric tilt boundary of RhAl (CsCl type), in which the moving element changes", "Diffusion of H as an interstitial along grain boundaries of RhAl (CsCl type), in which the boundary changes"], "method": "Plane-wave PAW r²SCAN, at a cutoff of 510 eV, with no spin–orbit coupling, zero-point energy, tunnelling or entropy. The periodic cell has 112 sites and one defect, 8.4 Å from its images. Its size is fixed, as are the atoms at its second boundary, 12.4 Å away. The perfect crystal's cell has 128 sites, and meshes that are about as dense. A learned potential proposed the defect's forms and the hops between them, some of several atoms at once, within about 4.5 Å of the boundary. An optimiser of ours then relaxed on r²SCAN's forces the forms that might be lowest, and the forms and saddles of the lowest routes, aiming at 0.03 eV/Å, on 6 k-points and with a Gaussian smearing of 0.25 eV. Those runs had no spin. Hops in which atoms pass from site to site in a ring round the cell, or that take an antisite about half its width from the rest of the defect, were left out. Each relaxed hop was traced from end to end, in steps that move no atom by more than about 0.7 Å, so a short one may have no points but its ends and its top. No frequencies were calculated. Each energy is a single point on 39 k-points, with a search for lower electronic states, extrapolated from a smearing of 0.15 eV. There the program solves a few k-points and interpolates to the rest, and the search's trials take a coarser mesh. The other methods are such single points on r²SCAN's deciding structures, on 39 k-points, scaled to their own volume of RhAl: PBEsol (480 eV, lengths × 0.9977) and RPBE (480 eV, lengths × 1.0142). Lengths, charges and moments are r²SCAN's. A route is a chain of hops that carries H on without end, at least partly along the named direction, and its migration barrier is its highest point over that defect's lowest form. Each migration barrier counts from the lowest state in its own cell, so where the boundary binds the mover it can have a higher one than the crystal and still carry more.", "known_errors": "In random cases without a gap, a second search, twice as hard and on another potential, changed the easiest direction's value by 0.03 eV on average (2% of the mean value), and by over 0.1 eV in 4 of 32, and the other direction's by 0.02 eV on average (1% of the mean value), and by over 0.1 eV in 3 of 32. In tests, mostly of metals' grain boundaries, a new search in a cell of about twice the area changed the easiest direction's value by 0.15 eV on average (8% of the mean value), and by over 0.1 eV in 7 of 12, and the other direction's by 0.13 eV on average (6% of the mean value), and by over 0.1 eV in 3 of 11. One ordered boundary or interface at 0 K isn't a real one, which is more disordered and has many routes.", "lab_check": "Too few measurements could be compared to pass or fail our migration barriers in conducting compounds. The mean error of r²SCAN was 1.56 eV for 3 loosely measured activation energies of guests in films of TiN (205% of their size, with all of ours too high). Such measurements disagree widely, and a film may have open gaps between its grains.", "clean_boundary": {"method": "r²SCAN", "crystal": "CsCl type", "sigma": 3, "disorientation_deg": 60.0, "energy_J_m2": 1.667, "excess_volume_A": 0.4, "work_of_separation_J_m2": 3.26, "roomiest_hole_radius_A": 2.08, "roomiest_hole_radius_in_the_bulk_A": 1.67, "repeat_in_coincidence_cells": 1, "found_by": "A search of 989 trials on interatomic potentials, ranked by the learned PET-MAD, varied the grains' slide, the boundary's number of atoms and its repeat, at the crystal's composition. r²SCAN relaxed the lowest candidates, and this is the lowest of those that ended soundly, or the simplest that ties with it."}, "in_the_perfect_crystal": [{"defect": "H as an interstitial", "searched": {"PET-MAD": {"starts": 19, "forms": 1, "paths": 6}, "r²SCAN": {"forms": 1, "paths": 1}}, "forms": [{"form": "A", "H": {"neighbours_A": {"Rh": [1.63, 1.63]}, "next_atom_beyond_those_A": 2.13, "Voronoi_volume_A3": 7.5, "Bader_charge_e": -0.4}, "over_the_lowest_form_eV": {"r²SCAN": 0.0}}], "main_hops": [{"hop": 1, "between_forms": ["A", "A"], "atoms_that_move_A": [["H", 2.11]], "H_at_the_top": {"neighbours_A": {"Rh": [1.65, 2.12, 2.12], "Al": [1.77, 1.77]}, "next_atom_beyond_those_A": 2.61, "Voronoi_volume_A3": 7.6, "Bader_charge_e": -0.56}, "top_over_its_two_ends_eV": {"r²SCAN": [0.34, 0.34]}, "top_over_the_lowest_form_eV": {"r²SCAN": 0.34}}], "lowest_route_in_any_direction": {"hops_in_a_repeat": 2, "repeat_A": 2.98, "highest_hop": 1, "migration_barrier_eV": {"r²SCAN": 0.34, "PBEsol": 0.35, "RPBE": 0.34}}}], "at_the_boundary": [{"defect": "H as an interstitial", "searched": {"PET-MAD": {"starts": 33, "forms": 3, "paths": 36}, "r²SCAN": {"forms": 1, "paths": 2, "further_tops_looked_at": 1}}, "forms": [{"form": "A", "H": {"height_A": 0.01, "neighbours_A": {"Rh": [1.74, 1.97, 1.99]}, "next_atom_beyond_those_A": 2.5, "Voronoi_volume_A3": 9.9}, "over_the_lowest_form_eV": {"r²SCAN": 0.0}}], "main_hops": [{"hop": 1, "between_forms": ["A", "A"], "atoms_that_move_A": [["H", 1.02]], "H_at_the_top": {"height_A": 0.1, "neighbours_A": {"Rh": [1.88, 2.1, 2.13, 2.14], "Al": [2.16, 2.27]}, "next_atom_beyond_those_A": 3.07, "Voronoi_volume_A3": 9.7}, "top_over_its_two_ends_eV": {"r²SCAN": [0.08, 0.08]}, "top_over_the_lowest_form_eV": {"r²SCAN": 0.08}}, {"hop": 2, "between_forms": ["A", "A"], "atoms_that_move_A": [["H", 3.06]], "H_at_the_top": {"height_A": 0.0, "neighbours_A": {"Rh": [1.56], "Al": [1.79, 1.79]}, "next_atom_beyond_those_A": 2.85, "Voronoi_volume_A3": 10.3}, "top_over_its_two_ends_eV": {"r²SCAN": [0.66, 0.66]}, "top_over_the_lowest_form_eV": {"r²SCAN": 0.66}}], "lowest_route_along_[1-10]": {"hops_in_a_repeat": 2, "repeat_A": {"[1-10]": 2.11, "[11-2]": 3.65}, "highest_hop": 2, "migration_barrier_eV": {"r²SCAN": 0.66, "PBEsol": 0.81, "RPBE": 0.62}}, "lowest_route_along_[11-2]": {"hops_in_a_repeat": 2, "repeat_A": {"[1-10]": 2.11, "[11-2]": 3.65}, "highest_hop": 2, "migration_barrier_eV": {"r²SCAN": 0.66, "PBEsol": 0.81, "RPBE": 0.62}}}], "result": {"in the perfect crystal": {"migration_barrier_eV": {"r²SCAN": 0.34, "PBEsol": 0.35, "RPBE": 0.34}}, "along [1-10]": {"migration_barrier_eV": {"r²SCAN": 0.66, "PBEsol": 0.81, "RPBE": 0.62}}, "along [11-2]": {"migration_barrier_eV": {"r²SCAN": 0.66, "PBEsol": 0.81, "RPBE": 0.62}}, "segregation_energy_eV_negative_if_bound": {"r²SCAN": -0.94, "PBEsol": -0.99, "RPBE": -0.84}, "easiest_top_over_the_lowest_state_in_the_perfect_crystal_eV": {"r²SCAN": -0.28, "PBEsol": -0.18, "RPBE": -0.23}, "easiest_direction_less_the_perfect_crystal_eV": {"r²SCAN": 0.31, "PBEsol": 0.46, "RPBE": 0.28}, "agreement": "The methods agree on the sign. In r²SCAN, PBEsol and RPBE the migration barrier is higher along the boundary. They span 0.18 eV, or 39% of the largest.", "with_the_segregation_energy_counted": {"about": "That difference plus the segregation energy is the change in the activation energy of the flux that this defect carries, while it's dilute and in equilibrium with the perfect crystal. A strongly bound one soon fills its sites, and then gains less. Another defect may carry more.", "easiest_direction_less_the_perfect_crystal_eV": {"r²SCAN": -0.62, "PBEsol": -0.53, "RPBE": -0.56}, "agreement": "The methods agree on the sign. In r²SCAN, PBEsol and RPBE that flux has a lower activation energy along the boundary. They span 0.09 eV, or 15% of the largest."}, "log10_rates": {"about": "The common logarithm of (kT/h) exp(−E/kT), per second, with that migration barrier as E. The prefactor is assumed, and entropies and correlation are left out, so it may be off by a few powers of ten. It's for a defect that is already there.", "at_100_C": {"easiest direction": {"r²SCAN": 4.0, "PBEsol": 2.0, "RPBE": 4.5, "spread": 2.5}, "perfect crystal": {"r²SCAN": 8.3, "PBEsol": 8.2, "RPBE": 8.3, "spread": 0.1}}, "at_400_C": {"easiest direction": {"r²SCAN": 8.2, "PBEsol": 7.1, "RPBE": 8.5, "spread": 1.4}, "perfect crystal": {"r²SCAN": 10.6, "PBEsol": 10.5, "RPBE": 10.6, "spread": 0.1}}}}, "structures": {"of": "H as an interstitial, at the boundary, relaxed in r²SCAN", "cell_A": [[8.4246, 0.0, 0.0], [4.2123, 7.2959, 0.0], [0.0, 0.0, 24.8671]], "boundary_at_z_A": 12.43, "symbols": "Rh Al Rh Rh Al Rh Al Rh Rh Al Rh Al Rh Rh Al Rh Al Rh Rh Al Al Rh Al Rh Al Rh Al Rh Al Rh Al Rh Al Rh Al Rh Al Rh Al Rh Al Rh Al Al Rh Al Rh Al Rh Al Rh Al Rh Al Rh Al Rh Al Rh Al Rh Al Rh Al Rh Al Al Rh Al Rh Al Rh Al Rh Al Rh Al Rh Al Rh Al Rh Al Rh Al Rh Al Rh Al Al Rh Al Rh Al Rh Al Rh Al Rh Al Rh Al Rh Al Rh Al Rh Al Rh Al Rh Al H", "lowest_form_A": [[2.11, 1.22, 0.0], [0.0, 0.0, 1.22], [4.21, 2.43, 1.93], [4.21, 2.43, 22.93], [0.0, 0.0, 23.64], [4.21, 4.86, 0.0], [2.11, 3.65, 1.22], [6.32, 6.08, 1.93], [6.32, 6.08, 22.93], [2.11, 3.65, 23.64], [6.32, 1.22, 0.0], [4.21, 0.0, 1.22], [8.43, 2.43, 1.93], [8.43, 2.43, 22.93], [4.21, 0.0, 23.64], [8.43, 4.86, 0.0], [6.32, 3.65, 1.22], [10.53, 6.08, 1.93], [10.53, 6.08, 22.93], [6.32, 3.65, 23.64], [2.11, 1.22, 2.71], [0.0, -0.0, 3.68], [4.21, 2.43, 4.47], [2.11, 1.21, 5.36], [0.0, -0.0, 6.21], [4.21, 2.43, 7.07], [2.11, 1.21, 7.95], [0.01, 0.0, 8.76], [4.21, 2.42, 9.71], [2.1, 1.2, 10.56], [-0.03, -0.02, 11.21], [4.15, 2.4, 12.43], [-0.03, -0.02, 13.66], [2.1, 1.21, 14.31], [4.21, 2.42, 15.16], [0.01, 0.0, 16.11], [2.11, 1.21, 16.92], [4.21, 2.43, 17.8], [0.0, -0.0, 18.65], [2.11, 1.21, 19.51], [4.21, 2.43, 20.39], [0.0, -0.0, 21.19], [2.11, 1.22, 22.16], [4.21, 4.86, 2.71], [2.11, 3.65, 3.68], [6.32, 6.08, 4.48], [4.21, 4.86, 5.36], [2.11, 3.64, 6.21], [6.32, 6.08, 7.07], [4.21, 4.86, 7.95], [2.1, 3.64, 8.75], [6.31, 6.07, 9.72], [4.21, 4.85, 10.49], [2.08, 3.68, 11.2], [6.31, 6.05, 12.43], [2.08, 3.68, 13.67], [4.21, 4.85, 14.37], [6.31, 6.07, 15.15], [2.1, 3.64, 16.11], [4.21, 4.86, 16.92], [6.32, 6.08, 17.8], [2.11, 3.64, 18.66], [4.21, 4.86, 19.51], [6.32, 6.08, 20.39], [2.11, 3.65, 21.19], [4.21, 4.86, 22.16], [6.32, 1.22, 2.71], [4.21, -0.0, 3.68], [8.42, 2.43, 4.48], [6.32, 1.21, 5.36], [4.21, -0.0, 6.21], [8.43, 2.43, 7.07], [6.32, 1.21, 7.95], [4.2, -0.0, 8.75], [8.42, 2.42, 9.72], [6.31, 1.21, 10.49], [4.24, -0.04, 11.2], [8.4, 2.44, 12.43], [4.24, -0.04, 13.67], [6.31, 1.21, 14.38], [8.42, 2.42, 15.15], [4.21, -0.0, 16.11], [6.32, 1.21, 16.92], [8.43, 2.43, 17.8], [4.21, -0.0, 18.66], [6.32, 1.21, 19.51], [8.42, 2.43, 20.39], [4.21, -0.0, 21.19], [6.32, 1.22, 22.16], [8.42, 4.86, 2.71], [6.32, 3.65, 3.68], [10.53, 6.08, 4.47], [8.43, 4.86, 5.36], [6.32, 3.64, 6.21], [10.53, 6.08, 7.07], [8.42, 4.86, 7.94], [6.32, 3.64, 8.75], [10.53, 6.08, 9.7], [8.42, 4.85, 10.48], [6.32, 3.65, 11.2], [10.52, 6.08, 12.43], [6.32, 3.64, 13.66], [8.42, 4.85, 14.39], [10.53, 6.08, 15.16], [6.32, 3.64, 16.12], [8.42, 4.86, 16.93], [10.53, 6.08, 17.79], [6.32, 3.64, 18.66], [8.43, 4.86, 19.51], [10.53, 6.08, 20.39], [6.32, 3.65, 21.19], [8.43, 4.86, 22.16], [2.68, 1.47, 12.42]], "top_of_the_easiest_route_A": [[2.11, 1.22, 0.0], [0.0, 0.0, 1.22], [4.21, 2.43, 1.93], [4.21, 2.43, 22.93], [0.0, 0.0, 23.64], [4.21, 4.86, 0.0], [2.11, 3.65, 1.22], [6.32, 6.08, 1.93], [6.32, 6.08, 22.93], [2.11, 3.65, 23.64], [6.32, 1.22, 0.0], [4.21, 0.0, 1.22], [8.43, 2.43, 1.93], [8.43, 2.43, 22.93], [4.21, 0.0, 23.64], [8.43, 4.86, 0.0], [6.32, 3.65, 1.22], [10.53, 6.08, 1.93], [10.53, 6.08, 22.93], [6.32, 3.65, 23.64], [2.11, 1.22, 2.71], [0.0, 0.0, 3.67], [4.21, 2.43, 4.47], [2.11, 1.21, 5.35], [0.0, -0.0, 6.21], [4.21, 2.43, 7.06], [2.11, 1.21, 7.95], [0.0, -0.0, 8.74], [4.21, 2.44, 9.7], [2.12, 1.22, 10.5], [0.0, 0.01, 11.21], [4.21, 2.68, 12.43], [0.0, 0.01, 13.66], [2.12, 1.22, 14.37], [4.21, 2.44, 15.17], [0.0, -0.0, 16.12], [2.11, 1.21, 16.92], [4.21, 2.43, 17.8], [0.0, -0.0, 18.66], [2.11, 1.21, 19.52], [4.21, 2.43, 20.4], [0.0, -0.0, 21.19], [2.11, 1.22, 22.16], [4.21, 4.86, 2.71], [2.11, 3.65, 3.67], [6.32, 6.08, 4.47], [4.21, 4.86, 5.35], [2.11, 3.64, 6.21], [6.32, 6.08, 7.06], [4.21, 4.86, 7.94], [2.11, 3.64, 8.74], [6.31, 6.08, 9.7], [4.21, 4.88, 10.48], [2.09, 3.67, 11.2], [6.32, 6.07, 12.43], [2.09, 3.67, 13.67], [4.21, 4.88, 14.39], [6.31, 6.08, 15.16], [2.11, 3.64, 16.12], [4.21, 4.86, 16.93], [6.32, 6.08, 17.8], [2.11, 3.64, 18.66], [4.21, 4.86, 19.52], [6.32, 6.08, 20.39], [2.11, 3.65, 21.19], [4.21, 4.86, 22.16], [6.32, 1.22, 2.71], [4.21, -0.0, 3.67], [8.43, 2.43, 4.47], [6.32, 1.21, 5.35], [4.21, -0.0, 6.21], [8.43, 2.42, 7.06], [6.32, 1.21, 7.95], [4.21, -0.0, 8.74], [8.43, 2.41, 9.71], [6.3, 1.22, 10.5], [4.21, -0.14, 11.17], [8.42, 2.43, 12.43], [4.21, -0.14, 13.7], [6.3, 1.22, 14.37], [8.42, 2.41, 15.16], [4.21, -0.0, 16.12], [6.32, 1.21, 16.92], [8.42, 2.42, 17.8], [4.21, -0.0, 18.66], [6.32, 1.21, 19.52], [8.42, 2.43, 20.39], [4.21, -0.0, 21.19], [6.32, 1.22, 22.16], [8.42, 4.86, 2.7], [6.32, 3.65, 3.67], [10.53, 6.08, 4.47], [8.43, 4.86, 5.35], [6.32, 3.64, 6.21], [10.53, 6.08, 7.06], [8.43, 4.86, 7.93], [6.32, 3.64, 8.74], [10.54, 6.08, 9.7], [8.43, 4.83, 10.45], [6.34, 3.67, 11.2], [10.52, 6.07, 12.43], [6.33, 3.67, 13.67], [8.42, 4.82, 14.42], [10.54, 6.08, 15.16], [6.32, 3.64, 16.12], [8.43, 4.86, 16.94], [10.53, 6.08, 17.8], [6.32, 3.64, 18.66], [8.42, 4.86, 19.52], [10.53, 6.08, 20.39], [6.32, 3.65, 21.19], [8.43, 4.86, 22.16], [4.21, 1.12, 12.44]]}, "run_times": ["search for forms and paths on the learned potential PET-MAD (113 atoms): 252 s on 16 vCPUs (Intel Xeon).", "r²SCAN relaxations of forms, paths and saddles in the DFT code, 5 runs (113 to 129 atoms): 364 to 1,815 s each on 8 vCPUs (Intel Xeon).", "search for forms and paths on the learned potential PET-MAD, 5 runs (113 to 129 atoms): 2 to 430 s each on 8 vCPUs (AMD EPYC).", "r²SCAN single point, with a search for lower electronic states, in the DFT code, 5 runs (113 to 129 atoms): 29 to 46 s each on one H100.", "PBEsol stresses of the perfect crystal, for its lattice, in the DFT code (2 atoms): 10 s on 16 vCPUs (AMD EPYC).", "PBEsol single point, with a search for lower electronic states, in the DFT code, 6 runs (112 to 129 atoms): 19 to 35 s each on one H100.", "RPBE stresses of the perfect crystal, for its lattice, in the DFT code (2 atoms): 8 s on 16 vCPUs (AMD EPYC).", "RPBE single point, with a search for lower electronic states, in the DFT code, 6 runs (112 to 129 atoms): 17 to 26 s each on one H100.", "r²SCAN single point, with a search for lower electronic states, in the DFT code, 2 runs (112 to 128 atoms): 457 to 904 s each on 16 vCPUs (Intel Xeon)."]}